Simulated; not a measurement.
{"series": "Pairs of Hf on a site of Si with a defect on a site of N in β-Si3N4, at the charge +1", "what_changes": "the partner", "about": "These values are gathered from the members' own records, and the series may have further members that aren't given here. A pair of members is compared in the methods that have both. The methods disagree on it if two put it in opposite orders, each by more than any stated margin, and it's otherwise too close to tell if one is within that margin. Signs are counted likewise. A percentage is null where the mean size is within the margin. Agreement between methods doesn't show that they're right.", "quantities": [{"quantity": "the relaxation volume with the Fermi level tied to the conduction band's edge, in Å³", "methods_and_checks": ["Plane-wave PAW DFT, from supercells' stresses, with each method on its own lattice. Against measurements, and as a share of their mean size, HSE06 missed the volumes of 12 dopants in Si, Ge, GaAs and diamond by 20% on average, the pressure shifts of 16 levels in Si, Ge, GaAs and InP by 19%, and the traceless dipoles of 6 defects in Si and diamond by 26%, with every clear sign right. Most of those levels' shifts are largely the band's own. No other host was checked, and so no oxide or nitride."], "members": [{"member": "O on a site of N", "HSE06": 12.5, "DD-r²SCAN": 12.4, "r²SCAN": 12.6}, {"member": "a vacancy of N", "HSE06": 7.3, "DD-r²SCAN": 7.4, "r²SCAN": 7.6}], "agreement": {"margin": 0.7, "all methods": {"on_each_member's_sign": {"agree": 2, "disagree": 0}, "on_each_pair's_order": {"agree": 1, "disagree": 0}}, "DD-r²SCAN against HSE06": {"on_each_member's_sign": {"agree": 2, "disagree": 0}, "on_each_pair's_order": {"agree": 1, "disagree": 0}, "mean_difference": 0.0, "mean_absolute_difference_as_percent_of_the_mean_size": 1.0, "mean_absolute_difference_in_changes_between_members_as_percent_of_their_mean_size": 3.8}, "r²SCAN against HSE06": {"on_each_member's_sign": {"agree": 2, "disagree": 0}, "on_each_pair's_order": {"agree": 1, "disagree": 0}, "mean_difference": 0.2, "mean_absolute_difference_as_percent_of_the_mean_size": 2.0, "mean_absolute_difference_in_changes_between_members_as_percent_of_their_mean_size": 3.8}}}]}